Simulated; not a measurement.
{"formula": "Ra4YIr3O12", "space_group": "R-3m", "property": "magnetic ground state among collinear orders", "method": {"name": "r²SCAN", "program": "The DFT code, and the DFT code for spin–orbit coupling, in r²SCAN's locally collinear form", "known_error": "On oxides and halides that come out as metals without a U in our tests, it told rightly whether a magnet has a net moment or is an antiferromagnet in 25 of 44, and gave moments to 32 of 38 that have no magnetic order."}, "notes": ["The moments are spins alone, and a site's is that within a sphere whose radius is about 0.4 of its atom's shortest bond. That holds only a third to three quarters of a 4d or 5d ion's spin.", "A label such as Ir2 counts that element's sites, in the structure's order.", "The values with spin–orbit coupling rest on a further run, with no atom moved and the spins started along c. All the others leave it out.", "Nearly all the compounds of Ra from which the hull is built are copies of like elements' compounds, so a missing competing phase is likelier than usual.", "The ground state's two gaps alone don't show whether spin–orbit coupling has inverted the bands.", "Without a U, r²SCAN can turn an insulating oxide or halide with moments into a metal.", "The magnetic orders were compared without spin–orbit coupling, which is strong on Ir, and can change which is lowest.", "r²SCAN can give a metal moments that are too large, or that the real one lacks, and can choose the wrong order."], "caution": "Some of these results are doubtful; see the notes after them.", "structure": {"cell": {"a": 5.977, "c": 29.423}, "sites": [["Ra", "6c", 0, 0, 0.1286], ["Ra", "6c", 0, 0, 0.287], ["Y", "3a", 0, 0, 0], ["Ir", "3b", 0, 0, 0.5], ["Ir", "6c", 0, 0, 0.4137], ["O", "18h", 0.1538, 0.8462, 0.4574], ["O", "18h", 0.1568, 0.8432, 0.6237]], "relaxed_in": "r²SCAN", "starting_structure": "a guess, made by putting other elements into another crystal's structure, with its cell estimated from like compounds, by learned potentials and a fit to DFT's volumes"}, "values": {"magnetic_order": "antiferromagnetic", "kind_of_order_is_decided_in_this_method": true, "net_moment_μB_per_formula_unit": 0.0, "site_moments_μB": {"Ir2": [0.46, -0.46], "O2": [0.09, -0.09], "O1": [0.06, -0.06]}, "with_spin_orbit": {"sizes_of_spin_moments_μB": {"Ir": {"from": 0.0, "to": 0.47}}}, "without_it_on_the_same_k_points": {"sizes_of_spin_moments_μB": {"Ir": {"from": 0.0, "to": 0.47}}}, "list_of_orders": [{"order": "the ground state's order (spins opposed in all of the Ir2–Ir2 pairs at 5.07 Å and none at 5.85 Å)", "energy_meV_per_magnetic_atom": -10.2}, {"order": "spins opposed in all of the Ir2–Ir2 pairs at 5.07 Å and all at 5.85 Å", "energy_meV_per_magnetic_atom": -0.4}, {"order": "parallel spins (0.3 μB on Ir)", "energy_meV_per_magnetic_atom": 0}, {"order": "spins opposed in half of the Ir2–Ir2 pairs at 5.07 Å and 1/3 at 5.85 Å (0.4 μB on Ir)", "energy_meV_per_magnetic_atom": 7.5}]}, "ground_state": {"method": "r²SCAN", "program": "The DFT code, and the DFT code for spin–orbit coupling, in r²SCAN's locally collinear form", "energy_above_hull_meV_per_atom": 0}, "notes_on_the_results": {"notes": ["By their coarse meshes of k-points, the list's energies can be several meV off.", "The crystal's relaxation began in space group C2/m with 20 atoms in the primitive cell, and ended within 0.03 Å of the higher symmetry of space group R-3m.", "Spins are opposed in all of the Ir2–Ir2 pairs at 5.08 Å and in none at 5.85 Å. The spins form (001) layers 4.7 to 5.1 Å apart, two up and two down.", "This is the lowest state found from 11 collinear starts. The list's distances and energies, per magnetic atom, are from rougher runs with fewer k-points, on the structure relaxed from parallel spins. With the two compared states relaxed and with the full k-points, this state lies 10.4 meV per magnetic atom below parallel spins. The list leaves out further states, from +9.7 up. The atoms that count as magnetic here are 2/3 of the Ir.", "The run with the coupling has a gap of 0.05 eV, and the ground state has none without it, where one under 0.05 eV counts as none.", "With spin–orbit coupling, Ir's spin density can point many ways within each atom, and r²SCAN has no unique form for that. The run with it takes the locally collinear form, which follows the spin's direction at each point. The gap and Ir's spin can depend strongly on that choice, and on the code. The projected form, which is the DFT code's default and takes only the spin along one axis, tends to give narrower gaps, and the multicollinear form wider ones. None is known to be the most accurate.", "The integral of the spin density's size, whatever its direction, is 2.46 μB per formula unit with the coupling and 2.48 without it."]}}